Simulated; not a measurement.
{"formula": "Ba2BiCu2S5", "space_group": "C2/m", "property": "Bader charges", "method": {"name": "r²SCAN, with Bader's analysis of the density", "program": "our DFT code", "known_error": "In our tests on over 100 crystals, our DFT code's and VASP's mean charges of an element differed by 0.01 e in the median, and by about 0.3 e at most, in perchlorates, where our DFT code's match a calculation with all the electrons."}, "notes": ["Sites are numbered by element in the order of the structure's list, and are given only where an element's atoms differ by 0.05 e or more.", "A Bader charge is not an oxidation state: in a salt it's usually smaller, and in an alloy it also counts how the atoms share the space.", "Our own script averages the atoms' charges, and gives any maximum of the density on a bond between two like atoms of a non-metal or metalloid to those atoms.", "Electrons between the atoms, as in an electride, count as an atom's unless the density has a maximum there.", "The values leave out spin–orbit coupling."], "structure": {"cell": {"a": 13.602, "b": 4.081, "c": 9.437, "beta": 115.33}, "sites": [["Ba", "4i", 0.1786, 0, 0.7097], ["Bi", "2a", 0, 0, 0], ["Cu", "4i", 0.4374, 0, 0.6869], ["S", "2d", 0, 0.5, 0.5], ["S", "4i", 0.1448, 0, 0.3208], ["S", "4i", 0.3848, 0, 0.0711]], "relaxed_in": "r²SCAN", "starting_structure": "a guess, made by putting other elements into another crystal's structure, and relaxing or resizing it with learned potentials"}, "values": {"mean_charges_e": {"Ba": 1.49, "Bi": 1.4, "Cu": 0.55, "S": -1.09}, "charges_of_unlike_sites_e": {"S1": -1.11, "S2": -1.05, "S3": -1.13}, "mean_basin_volumes_Å3": {"Ba": 25.9, "Bi": 20.8, "Cu": 13.4, "S": 27.4}}, "ground_state": {"method": "r²SCAN", "program": "our DFT code", "energy_above_hull_meV_per_atom": 5, "magnetic_order": "none"}, "run_times": {"this_property": ["Our DFT code, r²SCAN single point with Bader charges (10 atoms, 432 k-points): 16 s on 16 vCPUs (AMD EPYC)."]}}